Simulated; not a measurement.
{"formula": "Ba4CeIr3O12", "space_group": "C2/m", "property": "orbital make-up of the electronic states", "method": {"name": "r²SCAN, with Löwdin's projections of the states", "program": "our DFT code", "known_error": "In our tests on 61 crystals, our DFT code and VASP agreed within 0.05 eV on a centre and 1 point on a share nine times in ten, but another choice of orbitals often changes a share by 10 to 60% of itself, and typically moves a centre by 0.1 eV, or by 0.3 for an early metal's d and 0.7 for a metal's p."}, "notes": ["Our DFT code projects the states on free atoms' orbitals, made orthogonal by Löwdin's method, and our own script averages over energy, so counts and shares are approximate.", "A shell's centre is the mean energy of the middle 80% of its filled states, over all its element's atoms, and its marks are the means around their 10% and 90% points. Its count includes its share of the bonds, so a formally empty shell has one too.", "What a shell has below the lowest energy that is counted, as in the 2s bands of N, O and F, is left out, so its count can be short.", "Energies are from the Fermi level, and states are counted down to −12 eV, or −17 for Ba 5p. A shell may have gaps between its marks, so its centre is a mean and needn't be a level. Weight in a distant band can pull a mark far out, and the centre too.", "Densities of states are of both spins, and are converged to about 5%, except beside narrow peaks and in dips. Those at the Fermi level are averaged over about 0.1 eV, so beside a steep edge they take in its tail.", "The rest of the states lies in shells that aren't named, such as most elements' outer s, or in no orbital, as between the atoms. Most metals' empty p shells aren't projected on, so their neighbours' counts and shares take in part of that weight.", "The empty d shell of Ba is projected on for the shares, and not for the counts.", "The d shells of Ba and Ce are wide enough to take in part of the neighbours' states, so their weight in the filled states and at the Fermi level can be too high.", "These states are calculated without spin–orbit coupling, which would split Ba 5p, Ce 4f and Ir 5d.", "The remaining notes are on the crystal's structure and ground state.", "r²SCAN leaves the 4f electron of trivalent Ce at the Fermi level, which can make an insulator a metal. A partly filled 4f shell has several states in r²SCAN, and a calculation can end in one that is up to 0.1 eV per atom above the lowest.", "Without a U, r²SCAN can turn an insulating oxide or halide with moments into a metal.", "r²SCAN can give a metal moments that are too large, or that the real one lacks, and can choose the wrong order."], "caution": "The crystal's structure or ground state is in some doubt; see the notes after the results.", "values": {"filled_shells": {"Ba 5p": {"electrons_per_atom": 5.9, "centre_eV": -12.35, "lower_mark_eV": -12.6, "upper_mark_eV": -11.6}, "Ce 5d": {"electrons_per_atom": 1.6, "centre_eV": -4.05, "lower_mark_eV": -6.5, "upper_mark_eV": -1.2}, "Ce 4f": {"electrons_per_atom": 1.0, "centre_eV": -2.35, "lower_mark_eV": -4.6, "upper_mark_eV": -0.3}, "Ir 5d": {"electrons_per_atom": 6.6, "centre_eV": -3.83, "lower_mark_eV": -6.9, "upper_mark_eV": -0.3}, "O 2p": {"electrons_per_atom": 4.9, "centre_eV": -3.78, "lower_mark_eV": -6.2, "upper_mark_eV": -1.5}}, "states_at_the_fermi_level_per_eV_per_atom": 0.33, "mean_states_per_eV_per_atom_in_ranges_from_the_fermi_level": {"−1.5 to 0 eV": 0.43, "−0.3 to 0 eV": 0.63, "0 to 0.3 eV": 0.17, "0 to 1.5 eV": 0.2}, "shares_at_the_fermi_level_percent": {"Ir 5d": 50, "O 2p": 44, "Ce 4f": 3, "Ba 5d": 2, "the rest": 2}, "states_at_the_fermi_level_per_eV_per_atom_of_its_element": {"Ba 5d": 0.038, "Ce 5d": 0.015, "Ce 4f": 0.16, "Ir 5d": 1.08, "O 2p": 0.24}}, "structure": {"cell": {"a": 10.218, "b": 5.902, "c": 10.482, "beta": 110.51}, "sites": [["Ba", "4i", 0.1305, 0, 0.3926], ["Ba", "4i", 0.279, 0, 0.8493], ["Ce", "2a", 0, 0, 0], ["Ir", "2d", 0, 0.5, 0.5], ["Ir", "4i", 0.422, 0, 0.2447], ["O", "4i", 0.2279, 0, 0.1164], ["O", "4i", 0.378, 0, 0.6163], ["O", "8j", 0.0295, 0.262, 0.8624], ["O", "8j", 0.1199, 0.264, 0.6298]], "relaxed_in": "r²SCAN", "starting_structure": "a guess, made by putting other elements into another crystal's structure, and relaxing or resizing it with learned potentials"}, "ground_state": {"method": "r²SCAN", "program": "our DFT code", "energy_above_hull_meV_per_atom": 0, "magnetic_order": "ferromagnetic", "kind_of_order_is_decided_in_this_method": false}, "notes_on_the_results": {"notes": ["Within 1.5 eV of the Fermi level the density of states, per eV and atom and averaged over about 0.1 eV, is highest (1.46) at the upper end of that range. Unaveraged, it is under 0.002, as in a gap or a very light band, from about +0.28 to +0.78 eV.", "The remaining notes are on the crystal's structure and ground state.", "The magnetic order is undecided, since the lowest states are too close to rank with confidence.", "The ground state's Fermi level lies about 0.3 eV below a gap of about 0.5 eV, with 1 hole between them for every 20 atoms.", "Spin–orbit coupling takes the ground state's density of states at the Fermi level from 0.33 to 0.41 per eV per atom."]}, "run_times": {"this_property": ["Our DFT code, r²SCAN single point with density of states, 2 runs (20 atoms, 8×8×8 k-mesh, 14×14×14 k-mesh for the density of states, spin-polarised): 9.7 to 9.8 min each on 16 vCPUs (Intel Xeon).", "Of these, the runs added for the analysis of the shells (methods run: r²SCAN) used 2.6 vCPU-hours.", "Of these, the runs added for the analysis of the Fermi level (methods run: r²SCAN) used 2.6 vCPU-hours.", "A calculation may also rest on runs that weren't added for it."]}}